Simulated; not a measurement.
{"title": "Ordered monolayers of R–SH (R = dodecyl) on bare Mo(110)", "method": "Plane-wave PAW DFT in VASP 6.6.1, at 0 K with no vibrations. rev-vdW-DF2 relaxed the structures, and r²SCAN+rVV10, optB88-vdW and BEEF-vdW are single points on those. The three vdW-DFs use VASP's recommended PAW datasets at 500 eV, and r²SCAN+rVV10 harder ones at 600 eV. The single points have real-space projectors, a dipole correction and on a metal a finer mesh of k-points than the relaxations. Smearing is Gaussian, of 0.15 eV on a metal and otherwise 0.03, and energies are extrapolated to none. At each density, rigid molecules with extended chains were packed from random starts, the learned potential PET-MAD-S with D3 relaxed and varied the best of those, and DFT relaxed the lowest few. The free molecule is the lowest of up to four conformers, with its chain extended.", "known_errors": "This kind of calculation missed our marks against measured monolayers, each of which was compared at its measured density, or else at the one with the lowest energy per molecule. For 33 layers the change of work function was off by 0.5 to 0.6 eV (69 to 87%, by the functional), mostly too negative, which is about as poor as guessing one value. Only 8 of those were measured from a clean face, and there rev-vdW-DF2 was off by 0.4 eV (56%). The tilts of 22 were off by 23° (109%), mostly too large. The thicknesses of 13 were off by 18%, and the densities of 18 by 19%, both mostly too small. The energies are unchecked. A second, harder search of 55 random layers found a packing over 0.1 eV lower for 3 of them, by up to 0.3 eV (16%). It moved their changes of work function, which depend strongly on the packing, by about 0.14 eV (12%) on average, and by up to 1.6 eV. Finer k-points moved 16 layers' energies by at most 0.02 eV (0.3% on average). The layer is a perfect crystal with at most three molecules in its cell, on a flat face. So small a cell can space the heads unevenly, which overstates a layer's crowding. A real layer has disordered chains, domains and pinholes, and may rebuild the face, as thiolates do on Cu, Ag and Au by binding adatoms. The search started from the stated form of the head, with acidic protons free to move, so another form may be lower. No barrier to forming the layer, or to its falling apart, was calculated. The energies leave out the entropy that a gas loses on binding, and any solvent, so they don't by themselves say which density forms. ", "face": {"name": "bare Mo(110)", "made": "The slab was cut from the bulk crystal, with 4 atomic layers. The lowest 2 are held at the bulk's places. It keeps the lattice constants of r²SCAN+rVV10, and was relaxed again in each layer's own cell."}, "molecule": {"formula": "C₁₂H₂₆S", "smiles": "SCCCCCCCCCCCC", "R": "dodecyl"}, "equation": "R–SH → RS* + ½ H₂", "notation": "* marks what is on the face, and a negative energy is downhill from the clean face and the gas. A tilt is from the face's normal, and the thickness runs from the clean face's highest atom to each molecule's highest, both other than H, and is averaged over the cell's molecules. The change of work function is that of the vacuum level over the face, against that under the slab.", "layers": [{"molecules_per_nm²": 4.77, "area_per_molecule_Å²": 21.0, "molecules_in_the_cell": 1, "k_points": "9×10", "energy_of_the_equation_per_molecule_eV": {"rev-vdW-DF2": -3.41, "r²SCAN+rVV10": -3.6, "optB88-vdW": -3.75, "BEEF-vdW": -2.91}, "energy_per_area_in_rev-vdW-DF2_eV_per_nm²": -16.3, "change_of_work_function_eV": {"rev-vdW-DF2": -2.04, "r²SCAN+rVV10": -2.12, "optB88-vdW": -1.99, "BEEF-vdW": -1.86}, "work_function_of_the_clean_slab_eV": {"rev-vdW-DF2": 4.83, "r²SCAN+rVV10": 4.76, "optB88-vdW": 4.85, "BEEF-vdW": 4.79}, "tilt_of_each_tail_degrees": [34], "thickness_Å": 14.8, "gauche_bonds_within_the_cell's_tails": 0, "each_molecule's_bonds_to_the_face_Å": ["S–Mo 2.43, S–Mo 2.47, S–Mo 2.50"], "packings_relaxed_with_the_potential": 54, "DFT's_other_packings_above_it_eV_per_molecule": [0.0, 0.07]}, {"molecules_per_nm²": 4.09, "area_per_molecule_Å²": 24.5, "molecules_in_the_cell": 2, "k_points": "4×9", "energy_of_the_equation_per_molecule_eV": {"rev-vdW-DF2": -3.43, "r²SCAN+rVV10": -3.62, "optB88-vdW": -3.74, "BEEF-vdW": -2.94}, "energy_per_area_in_rev-vdW-DF2_eV_per_nm²": -14.0, "change_of_work_function_eV": {"rev-vdW-DF2": -1.94, "r²SCAN+rVV10": -2.0, "optB88-vdW": -1.9, "BEEF-vdW": -1.79}, "work_function_of_the_clean_slab_eV": {"rev-vdW-DF2": 4.83, "r²SCAN+rVV10": 4.77, "optB88-vdW": 4.86, "BEEF-vdW": 4.8}, "tilt_of_each_tail_degrees": [44, 45], "thickness_Å": 13.2, "gauche_bonds_within_the_cell's_tails": 0, "each_molecule's_bonds_to_the_face_Å": ["S–Mo 2.39, S–Mo 2.41, S–Mo 2.63, S–Mo 2.81", "S–Mo 2.42, S–Mo 2.48, S–Mo 2.48"], "packings_relaxed_with_the_potential": 78, "DFT's_other_packings_above_it_eV_per_molecule": [0.03, 0.09]}, {"molecules_per_nm²": 3.58, "area_per_molecule_Å²": 28.0, "molecules_in_the_cell": 1, "k_points": "7×9", "energy_of_the_equation_per_molecule_eV": {"rev-vdW-DF2": -3.47, "r²SCAN+rVV10": -3.62, "optB88-vdW": -3.78, "BEEF-vdW": -3.05}, "energy_per_area_in_rev-vdW-DF2_eV_per_nm²": -12.4, "change_of_work_function_eV": {"rev-vdW-DF2": -1.6, "r²SCAN+rVV10": -1.67, "optB88-vdW": -1.57, "BEEF-vdW": -1.46}, "work_function_of_the_clean_slab_eV": {"rev-vdW-DF2": 4.82, "r²SCAN+rVV10": 4.76, "optB88-vdW": 4.85, "BEEF-vdW": 4.79}, "tilt_of_each_tail_degrees": [49], "thickness_Å": 12.2, "gauche_bonds_within_the_cell's_tails": 0, "each_molecule's_bonds_to_the_face_Å": ["S–Mo 2.45, S–Mo 2.47, S–Mo 2.48"], "packings_relaxed_with_the_potential": 74, "DFT's_other_packings_above_it_eV_per_molecule": [0.08, 0.12]}], "between_the_densities": {"molecules_per_nm²_with_the_lowest_energy_per_molecule": {"rev-vdW-DF2": 3.58, "r²SCAN+rVV10": 3.58, "optB88-vdW": 3.58, "BEEF-vdW": 3.58}, "one_density_is_within_0.05_eV_of_the_lowest_in_every_method": true, "energy_of_each_added_molecule_eV": {"from 3.58 to 4.09 per nm²": {"rev-vdW-DF2": -3.1, "r²SCAN+rVV10": -3.6, "optB88-vdW": -3.5, "BEEF-vdW": -2.2}, "from 4.09 to 4.77 per nm²": {"rev-vdW-DF2": -3.3, "r²SCAN+rVV10": -3.5, "optB88-vdW": -3.8, "BEEF-vdW": -2.7}}, "note": "An added molecule's energy is a small difference between two layers, which magnifies their errors several times."}, "structure_of_one_layer": {"molecules_per_nm²": 4.77, "cell_Å": [[0.908, 5.134, 0.0], [-3.63, 2.567, 0.0], [0.0, 0.0, 42.0]], "atoms_Å": ["Mo -2.72 3.85 1.00 held", "Mo -1.82 5.13 3.22 held", "Mo -1.82 1.27 5.45", "Mo -0.91 2.55 7.61", "Mo 0.00 3.85 1.00 held", "Mo 0.00 0.00 3.22 held", "Mo -2.71 3.86 5.44", "Mo -1.81 5.12 7.65", "Mo -1.82 1.28 1.00 held", "Mo -0.91 2.57 3.22 held", "Mo -0.00 3.85 5.46", "Mo 0.01 -0.01 7.61", "S -0.35 4.13 9.43", "C -0.77 4.72 11.15", "C -2.06 4.15 11.71", "C -2.26 4.60 13.16", "C -3.54 4.09 13.82", "C -3.69 4.55 15.27", "C -4.96 4.05 15.95", "C -5.08 4.52 17.40", "C -6.34 4.01 18.10", "C -6.46 4.48 19.55", "C -7.71 3.96 20.26", "C -7.82 4.44 21.71", "C -9.05 3.90 22.43", "H -0.80 5.82 11.07", "H 0.10 4.44 11.78", "H -2.04 3.04 11.65", "H -2.91 4.47 11.07", "H -1.39 4.27 13.76", "H -2.25 5.71 13.20", "H -4.42 4.42 13.23", "H -3.56 2.98 13.78", "H -2.80 4.22 15.85", "H -3.66 5.66 15.30", "H -4.98 2.94 15.92", "H -5.84 4.39 15.37", "H -5.07 5.63 17.43", "H -4.19 4.19 17.97", "H -7.24 4.34 17.53", "H -6.36 2.90 18.07", "H -6.46 5.59 19.57", "H -5.56 4.17 20.11", "H -7.70 2.86 20.24", "H -8.61 4.27 19.70", "H -7.84 5.55 21.73", "H -6.91 4.15 22.26", "H -9.03 2.79 22.47", "H -9.98 4.18 21.90", "H -9.13 4.27 23.46"]}, "run_times": ["rev-vdW-DF2 relaxation of a molecule in VASP, with the learned potential PET-MAD-S choosing the steps, 2 runs (39 atoms): 254 to 431 s each on 32 vCPUs (AMD EPYC).", "single points of a molecule in VASP, in rev-vdW-DF2, optB88-vdW, BEEF-vdW (39 atoms): 370 s on 32 vCPUs (AMD EPYC).", "single points of a molecule in VASP, in r²SCAN+rVV10 (39 atoms): 375 s on 32 vCPUs (AMD EPYC).", "rev-vdW-DF2 relaxation of a molecule in VASP, with the learned potential PET-MAD-S choosing the steps (2 atoms): 160 s on 8 vCPUs (AMD EPYC).", "single points of a molecule in VASP, in rev-vdW-DF2, optB88-vdW, BEEF-vdW (2 atoms): 206 s on 8 vCPUs (AMD EPYC).", "single points of a molecule in VASP, in r²SCAN+rVV10 (2 atoms): 183 s on 8 vCPUs (AMD EPYC).", "search over packings with the learned potential PET-MAD-S and D3, 2 runs (50 to 54 atoms): 163 to 235 s each on 16 vCPUs (AMD EPYC).", "rev-vdW-DF2 relaxation in VASP, with the learned potential PET-MAD-S choosing the steps, 13 runs (12 to 50 atoms): 832 to 7,495 s each on 16 vCPUs (AMD EPYC).", "single points in VASP, in rev-vdW-DF2, optB88-vdW, BEEF-vdW, 8 runs (12 to 50 atoms): 2,271 to 6,617 s each on 16 vCPUs (AMD EPYC).", "single points in VASP, in r²SCAN+rVV10, 6 runs (12 to 104 atoms): 1,374 to 8,354 s each on 32 vCPUs (AMD EPYC, Intel Xeon).", "single points in VASP, in rev-vdW-DF2, with spin (50 atoms): 1,014 s on 16 vCPUs (AMD EPYC).", "search over packings with the learned potential PET-MAD-S and D3 (104 atoms): 533 s on 32 vCPUs (AMD EPYC).", "rev-vdW-DF2 relaxation in VASP, with the learned potential PET-MAD-S choosing the steps, 6 runs (54 to 104 atoms): 1,492 to 7,825 s each on 32 vCPUs (AMD EPYC, Intel Xeon).", "single points in VASP, in rev-vdW-DF2, optB88-vdW, BEEF-vdW, 6 runs (54 to 104 atoms): 1,840 to 4,178 s each on 32 vCPUs (AMD EPYC).", "single points in VASP, in rev-vdW-DF2, with spin, 2 runs (54 to 104 atoms): 538 to 1,291 s each on 32 vCPUs (AMD EPYC, Intel Xeon)."]}